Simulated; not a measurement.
{"material": "R3m GeTe(11-20) on P4₂/mnm MgF₂(110)", "family": "junctions of semiconductors and insulators", "design": {"substrate": "MgF2", "film": "GeTe", "fit": 1}, "method": "One abrupt interface between two stoichiometric slabs in vacuum, at 0 K, with the film strained to the substrate. Indices are on the axes of each space group's standard setting. Each crystal was relaxed beforehand in r²SCAN+rVV10 in VASP. The learned potential PET-MAD ranked its faces and endings, and with D3 chose the arrangement, and but for magnetic metals and some other magnets set the film's thinning and inner displacements and each slab's far face, which DFT holds as they are. r²SCAN+rVV10 in our DFT code (PAW, 480 eV, dipole correction) relaxed up to 6 Å on each side of the interface, and the same atoms of each slab alone, for up to three pairs of endings. The values are those of the pair with the highest work of separation less the cost of its two cuts, which is the potential's less what the bare slabs gain in DFT. Band edges are those of the unstrained bulk crystals in HSE06, plus any spin–orbit shift, lined up by the atoms' potentials in each slab's middle, and followed to the interface along any field there. The spin–orbit shifts of GeTe are HSE06's own, on that build. They're how far the whole zone's edges move, against the mean potential, when the coupling is turned on.", "check_against_measurements": {"summary": "The valence offsets were compared with published measurements on 103 pairs, whatever face was measured, and the conduction offsets on 40, many of them derived from measured gaps. They were 0.91 and 0.93 eV off (root mean square). Half of the valence offsets were within 0.38 eV, but 19 missed by over 1 eV, and the worst by 3.9 eV. Sorted afterwards, those with a face that is said to be made neutral by a partly filled plane, or with a warning of a field, did no better than predicting no change, and those with a gap of over 6 eV were about 1.2 eV off. The work and the dipole are unchecked. About a fifth of the library was added after this comparison: most of its magnets, ordered alloys and semimetals, every crystal of over 24 atoms, and those with Pr, Nd or a noble gas.", "properties": {"valence offset": {"bar": "missed, with a mean error in a change of 0.92 eV, against a bar of 0.35 and 1.76 for predicting no change", "least_change_taken_as_resolved": "0.95 eV"}, "conduction offset": {"bar": "missed, with a mean error in a change of 0.70 eV, against a bar of 0.35 and 1.42 for predicting no change", "least_change_taken_as_resolved": "0.95 eV"}}}, "known_limit": "Our DFT code often warns that a k-mesh, which is shifted off Γ, lacks the crystal's symmetry. For 107 bulk crystals with that warning, the HSE06 gaps were within 0.1 eV of VASP's. Its effect on the slabs is untested.", "warnings": ["Nothing tests how far the two crystals would react in time, or whether this interface could be grown. Other faces, endings or oxygen contents can give very different values."], "caution": "Some of these results are doubtful; see the notes after them.", "substrate": {"formula": "MgF2", "space_group": "P4_2/mnm", "lattice_lengths_A": [4.586, 4.586, 3.027], "face": "(110)", "cells_in_the_ending": 1, "outer_planes_before_relaxing": "F, Mg₂F₂ at 1.3 Å, F at 2.6 Å", "on_the_relaxed_bare_face": "each element's outermost atom lies at a depth of 0.0 Å for F and 1.1 Å for Mg", "hse06_gap_eV": 9.63, "r2scan_rvv10_gap_without_spin_orbit_coupling_eV": 8.14, "spin_orbit_coupling_included": false, "bare_ionisation_energy_eV": 11.37, "bare_electron_affinity_eV": 1.74}, "film": {"formula": "GeTe", "space_group": "R3m", "lattice_lengths_A": [4.177, 4.177, 10.751], "face": "(11-20)", "cells_in_the_ending": 1, "outer_planes_before_relaxing": "GeTe, GeTe at 2.1 Å", "on_the_relaxed_bare_face": "each element's outermost atom lies at a depth of 0.0 Å for Te and 0.2 Å for Ge", "note": "The lattice lengths are the unstrained crystal's, and the bare levels the strained film's.", "hse06_gap_eV": 0.6, "r2scan_rvv10_gap_without_spin_orbit_coupling_eV": 0.55, "spin_orbit_coupling_included": true, "bare_ionisation_energy_eV": 4.67, "bare_electron_affinity_eV": 4.07}, "fit": "3 cells of GeTe(11-20) on 4 of MgF₂(110), with [2-201] along [001], in 78.5 Å² and 210 atoms; the film is strained by +2.9% and −1.9% in the plane and −0.2% along its normal", "values": {"valence_offset_eV": 6.47, "conduction_offset_eV": -2.56, "work_of_separation_J_per_m2": 0.24, "shortest_distance_across_A": 2.72, "interface_dipole_eV": -0.24, "alignment": "straddling (type I), with the lower conduction edge in GeTe and the higher valence edge in GeTe"}, "standard_errors": {}, "definitions": {"valence_offset_eV": "The film's valence edge less the substrate's.", "conduction_offset_eV": "The film's conduction edge less the substrate's.", "work_of_separation_J_per_m2": "The energy to part the interface into two relaxed slabs, with the film still strained.", "shortest_distance_across_A": "The shortest distance between an atom of the substrate and one of the film.", "interface_dipole_eV": "How far joining raises the film's levels against the substrate's, from where a common vacuum level puts them."}, "search": ["the learned potential PET-MAD, with D3's dispersion, relaxed 32 placings, and has a work of separation of 0.30 J/m² for this one", "MgF₂ ends, before relaxing and in one cell of its face, in F, Mg₂F₂ at 1.3 Å, F at 2.6 Å", "GeTe ends, before relaxing and in one cell of its face, in GeTe, GeTe at 2.1 Å"], "other_endings": [], "bonding": "shortest distance across 2.72 Å (Ge–F, the film's atom first); contacts within 1.17 times their covalent radii and 0.7 Å of both atoms' shortest: none", "structure": {"cell_A": [[6.053, 0.0, 0.0], [0.0, 12.972, 0.0], [0.0, 0.0, 56.0]], "symbols": "F Mg Mg F F F F Mg Mg F F F F Mg Mg F F F F Mg Mg F F F F Mg Mg F F F F Mg Mg F F F F Mg Mg F F F F Mg Mg F F F F Mg Mg F F F F Mg Mg F F F F Mg Mg F F F F Mg Mg F F F F Mg Mg F F F F Mg Mg F F F F Mg Mg F F F F Mg Mg F F F F Mg Mg F F F F Mg Mg F F F F Mg Mg F F F F Mg Mg F F F F Mg Mg F F F F Mg Mg F F F F Mg Mg F F F F Mg Mg F F F Ge Te Ge Te Ge Te Ge Te Ge Te Ge Te Ge Te Ge Te Ge Te Ge Te Ge Te Ge Te Ge Te Ge Te Ge Te Ge Te Ge Te Ge Te Ge Te Ge Te Ge Te Ge Te Ge Te Ge Te Ge Te Ge Te Ge Te Ge Te Ge Te Ge Te Ge Te Ge Te Ge Te", "substrate_atoms": 144, "positions_from_the_learned_potential_A": [[6.05, 0.01, 6.98], [0.0, 3.24, 8.39], [1.51, 0.0, 8.13], [1.52, 2.02, 8.18], [1.52, 4.47, 8.17], [6.05, 12.97, 9.54], [6.05, 3.25, 10.3], [0.0, 0.0, 11.51], [1.51, 3.24, 11.59], [1.51, 5.2, 11.55], [1.51, 1.29, 11.55], [0.0, 3.24, 12.84], [0.0, 0.0, 13.53], [0.0, 3.24, 14.81], [1.51, 0.0, 14.81], [1.51, 1.96, 14.81], [1.51, 4.52, 14.81], [0.0, 0.0, 16.09], [0.0, 3.24, 16.77], [0.0, 0.0, 18.05], [1.51, 3.24, 18.05], [1.51, 5.21, 18.05], [1.51, 1.28, 18.05], [0.0, 3.24, 19.33], [0.0, 0.0, 20.01], [0.0, 3.24, 21.31], [1.51, 12.97, 21.25], [1.52, 1.95, 21.32], [1.52, 4.52, 21.33], [0.0, 0.0, 22.59], [0.01, 3.2, 23.28], [0.0, 0.0, 24.51], [1.53, 3.27, 24.65], [1.54, 5.25, 24.64], [1.52, 1.24, 24.73], [0.01, 3.41, 25.78], [6.05, 6.49, 6.98], [0.0, 9.73, 8.39], [1.51, 6.49, 8.13], [1.52, 8.5, 8.18], [1.52, 10.96, 8.17], [6.05, 6.48, 9.54], [6.05, 9.73, 10.3], [0.0, 6.49, 11.51], [1.51, 9.73, 11.59], [1.51, 11.69, 11.55], [1.51, 7.77, 11.55], [0.0, 9.73, 12.84], [0.0, 6.49, 13.53], [0.0, 9.73, 14.81], [1.51, 6.49, 14.81], [1.51, 8.45, 14.81], [1.51, 11.01, 14.81], [0.0, 6.49, 16.09], [0.0, 9.73, 16.77], [0.0, 6.49, 18.05], [1.51, 9.73, 18.05], [1.51, 11.69, 18.05], [1.51, 7.77, 18.05], [0.0, 9.73, 19.33], [0.0, 6.49, 20.01], [0.0, 9.73, 21.31], [1.51, 6.49, 21.27], [1.51, 8.45, 21.33], [1.52, 11.02, 21.31], [0.0, 6.48, 22.6], [0.01, 9.79, 23.29], [6.05, 6.48, 24.56], [1.53, 9.71, 24.66], [1.52, 11.74, 24.74], [1.53, 7.72, 24.62], [0.02, 9.57, 25.79], [3.02, 0.01, 6.98], [3.03, 3.24, 8.39], [4.54, 0.0, 8.13], [4.54, 2.02, 8.18], [4.54, 4.47, 8.17], [3.02, 12.97, 9.54], [3.03, 3.25, 10.3], [3.03, 0.0, 11.51], [4.54, 3.24, 11.59], [4.54, 5.2, 11.55], [4.54, 1.29, 11.55], [3.03, 3.24, 12.84], [3.03, 0.0, 13.53], [3.03, 3.24, 14.81], [4.54, 0.0, 14.81], [4.54, 1.96, 14.81], [4.54, 4.52, 14.81], [3.03, 0.0, 16.09], [3.03, 3.24, 16.77], [3.03, 0.0, 18.05], [4.54, 3.24, 18.05], [4.54, 5.21, 18.05], [4.54, 1.28, 18.05], [3.03, 3.24, 19.33], [3.03, 0.0, 20.01], [3.03, 3.24, 21.31], [4.54, 12.97, 21.26], [4.54, 1.95, 21.32], [4.54, 4.52, 21.33], [3.02, 0.0, 22.57], [3.03, 3.21, 23.31], [3.03, 12.97, 24.46], [4.55, 3.27, 24.64], [4.5, 5.25, 24.61], [4.54, 1.24, 24.71], [3.04, 3.27, 25.89], [3.02, 6.49, 6.98], [3.03, 9.73, 8.39], [4.54, 6.49, 8.13], [4.54, 8.5, 8.18], [4.54, 10.96, 8.17], [3.02, 6.48, 9.54], [3.03, 9.73, 10.3], [3.03, 6.49, 11.51], [4.54, 9.73, 11.59], [4.54, 11.69, 11.55], [4.54, 7.77, 11.55], [3.03, 9.73, 12.84], [3.03, 6.49, 13.53], [3.03, 9.73, 14.81], [4.54, 6.49, 14.81], [4.54, 8.45, 14.81], [4.54, 11.01, 14.81], [3.03, 6.49, 16.09], [3.03, 9.73, 16.77], [3.03, 6.49, 18.05], [4.54, 9.73, 18.05], [4.54, 11.69, 18.05], [4.54, 7.77, 18.05], [3.03, 9.73, 19.33], [3.03, 6.49, 20.01], [3.03, 9.73, 21.31], [4.55, 6.49, 21.27], [4.54, 8.45, 21.33], [4.54, 11.02, 21.31], [3.02, 6.48, 22.54], [3.03, 9.78, 23.31], [3.02, 6.5, 24.44], [4.55, 9.71, 24.65], [4.54, 11.74, 24.72], [4.51, 7.72, 24.6], [3.04, 9.69, 25.87], [2.86, 2.21, 48.76], [5.57, 2.2, 49.02], [5.75, 0.13, 47.15], [2.57, 0.01, 46.96], [2.88, 2.4, 44.66], [5.6, 2.23, 44.74], [5.8, 0.33, 42.68], [2.58, 0.06, 42.69], [2.77, 2.5, 40.6], [5.61, 2.22, 40.6], [5.8, 0.33, 38.52], [2.58, 0.06, 38.52], [2.77, 2.5, 36.43], [5.61, 2.22, 36.44], [5.8, 0.33, 34.35], [2.58, 0.06, 34.35], [2.9, 2.37, 32.36], [5.61, 2.31, 32.37], [5.75, 0.14, 30.18], [2.58, 0.02, 30.19], [2.97, 2.19, 28.17], [5.65, 2.03, 28.21], [2.86, 6.53, 48.76], [5.57, 6.53, 49.02], [5.75, 4.46, 47.15], [2.57, 4.33, 46.96], [2.88, 6.72, 44.66], [5.6, 6.55, 44.74], [5.8, 4.66, 42.68], [2.58, 4.39, 42.69], [2.77, 6.82, 40.6], [5.61, 6.55, 40.6], [5.8, 4.66, 38.52], [2.58, 4.39, 38.52], [2.77, 6.82, 36.43], [5.61, 6.55, 36.44], [5.8, 4.66, 34.35], [2.58, 4.39, 34.35], [2.9, 6.73, 32.35], [5.61, 6.56, 32.28], [5.84, 4.44, 29.79], [2.64, 4.38, 29.92], [2.95, 6.56, 28.12], [5.66, 6.54, 27.91], [2.86, 10.86, 48.76], [5.57, 10.85, 49.02], [5.75, 8.78, 47.15], [2.57, 8.66, 46.96], [2.88, 11.05, 44.66], [5.6, 10.88, 44.74], [5.8, 8.98, 42.68], [2.58, 8.71, 42.69], [2.77, 11.14, 40.6], [5.61, 10.87, 40.6], [5.8, 8.98, 38.52], [2.58, 8.71, 38.52], [2.77, 11.14, 36.43], [5.61, 10.87, 36.44], [5.8, 8.98, 34.35], [2.58, 8.71, 34.35], [2.86, 11.08, 32.34], [5.62, 10.84, 32.32], [5.81, 8.83, 29.89], [2.63, 8.63, 29.97], [2.94, 10.91, 28.25], [5.63, 11.07, 28.25]], "relaxed_positions_A": [[6.05, 0.01, 6.98], [0.0, 3.24, 8.39], [1.51, 0.0, 8.13], [1.52, 2.02, 8.18], [1.52, 4.47, 8.17], [6.05, 12.97, 9.54], [6.05, 3.25, 10.3], [0.0, 0.0, 11.51], [1.51, 3.24, 11.59], [1.51, 5.2, 11.55], [1.51, 1.29, 11.55], [0.0, 3.24, 12.84], [0.0, 0.0, 13.53], [0.0, 3.24, 14.81], [1.51, 0.0, 14.81], [1.51, 1.96, 14.81], [1.51, 4.52, 14.81], [0.0, 0.0, 16.09], [0.0, 3.24, 16.77], [0.0, 0.0, 18.05], [1.51, 3.24, 18.05], [1.51, 5.21, 18.05], [1.51, 1.28, 18.05], [0.0, 3.24, 19.33], [0.0, 0.0, 20.01], [0.0, 3.24, 21.32], [1.51, 12.97, 21.27], [1.52, 1.95, 21.29], [1.52, 4.52, 21.31], [0.01, 0.0, 22.6], [0.02, 3.18, 23.28], [0.01, -0.0, 24.53], [1.54, 3.26, 24.66], [1.54, 5.25, 24.6], [1.52, 1.24, 24.72], [0.02, 3.43, 25.77], [6.05, 6.49, 6.98], [0.0, 9.73, 8.39], [1.51, 6.49, 8.13], [1.52, 8.5, 8.18], [1.52, 10.96, 8.17], [6.05, 6.48, 9.54], [6.05, 9.73, 10.3], [0.0, 6.49, 11.51], [1.51, 9.73, 11.59], [1.51, 11.69, 11.55], [1.51, 7.77, 11.55], [0.0, 9.73, 12.84], [0.0, 6.49, 13.53], [0.0, 9.73, 14.81], [1.51, 6.49, 14.81], [1.51, 8.45, 14.81], [1.51, 11.01, 14.81], [0.0, 6.49, 16.09], [0.0, 9.73, 16.77], [0.0, 6.49, 18.05], [1.51, 9.73, 18.05], [1.51, 11.69, 18.05], [1.51, 7.77, 18.05], [0.0, 9.73, 19.33], [0.0, 6.49, 20.01], [0.0, 9.73, 21.33], [1.51, 6.49, 21.28], [1.52, 8.45, 21.31], [1.52, 11.02, 21.29], [0.01, 6.48, 22.59], [0.02, 9.79, 23.28], [6.05, 6.48, 24.58], [1.54, 9.7, 24.67], [1.52, 11.74, 24.73], [1.53, 7.71, 24.6], [0.02, 9.55, 25.79], [3.02, 0.01, 6.98], [3.03, 3.24, 8.39], [4.54, 0.0, 8.13], [4.54, 2.02, 8.18], [4.54, 4.47, 8.17], [3.02, 12.97, 9.54], [3.03, 3.25, 10.3], [3.03, 0.0, 11.51], [4.54, 3.24, 11.59], [4.54, 5.2, 11.55], [4.54, 1.29, 11.55], [3.03, 3.24, 12.84], [3.03, 0.0, 13.53], [3.03, 3.24, 14.81], [4.54, 0.0, 14.81], [4.54, 1.96, 14.81], [4.54, 4.52, 14.81], [3.03, 0.0, 16.09], [3.03, 3.24, 16.77], [3.03, 0.0, 18.05], [4.54, 3.24, 18.05], [4.54, 5.21, 18.05], [4.54, 1.28, 18.05], [3.03, 3.24, 19.33], [3.03, 0.0, 20.01], [3.03, 3.24, 21.33], [4.54, 12.97, 21.28], [4.54, 1.95, 21.29], [4.54, 4.52, 21.31], [3.03, 0.0, 22.58], [3.04, 3.19, 23.3], [3.03, 12.97, 24.5], [4.55, 3.26, 24.66], [4.52, 5.25, 24.56], [4.54, 1.24, 24.7], [3.05, 3.29, 25.86], [3.02, 6.49, 6.98], [3.03, 9.73, 8.39], [4.54, 6.49, 8.13], [4.54, 8.5, 8.18], [4.54, 10.96, 8.17], [3.02, 6.48, 9.54], [3.03, 9.73, 10.3], [3.03, 6.49, 11.51], [4.54, 9.73, 11.59], [4.54, 11.69, 11.55], [4.54, 7.77, 11.55], [3.03, 9.73, 12.84], [3.03, 6.49, 13.53], [3.03, 9.73, 14.81], [4.54, 6.49, 14.81], [4.54, 8.45, 14.81], [4.54, 11.01, 14.81], [3.03, 6.49, 16.09], [3.03, 9.73, 16.77], [3.03, 6.49, 18.05], [4.54, 9.73, 18.05], [4.54, 11.69, 18.05], [4.54, 7.77, 18.05], [3.03, 9.73, 19.33], [3.03, 6.49, 20.01], [3.03, 9.73, 21.33], [4.55, 6.49, 21.29], [4.55, 8.45, 21.31], [4.54, 11.02, 21.29], [3.02, 6.49, 22.54], [3.04, 9.77, 23.3], [3.03, 6.49, 24.46], [4.56, 9.7, 24.67], [4.54, 11.73, 24.7], [4.52, 7.72, 24.57], [3.05, 9.66, 25.86], [2.83, 2.24, 48.77], [5.53, 2.24, 49.03], [5.71, 0.17, 47.16], [2.54, 0.04, 46.97], [2.84, 2.43, 44.67], [5.57, 2.26, 44.75], [5.77, 0.37, 42.69], [2.55, 0.1, 42.7], [2.74, 2.53, 40.61], [5.57, 2.26, 40.61], [5.77, 0.37, 38.53], [2.55, 0.1, 38.53], [2.74, 2.53, 36.44], [5.57, 2.26, 36.45], [5.77, 0.37, 34.36], [2.55, 0.1, 34.36], [2.86, 2.41, 32.41], [5.57, 2.32, 32.35], [5.72, 0.14, 30.18], [2.54, 0.01, 30.26], [2.9, 2.14, 28.32], [5.57, 2.05, 28.24], [2.83, 6.57, 48.77], [5.53, 6.56, 49.03], [5.71, 4.49, 47.16], [2.54, 4.37, 46.97], [2.84, 6.76, 44.67], [5.57, 6.59, 44.75], [5.77, 4.69, 42.69], [2.55, 4.42, 42.7], [2.74, 6.85, 40.61], [5.57, 6.58, 40.61], [5.77, 4.69, 38.53], [2.55, 4.42, 38.53], [2.74, 6.85, 36.44], [5.57, 6.58, 36.45], [5.77, 4.69, 34.36], [2.55, 4.42, 34.36], [2.86, 6.74, 32.4], [5.57, 6.57, 32.25], [5.78, 4.46, 29.86], [2.58, 4.37, 30.01], [2.9, 6.55, 28.2], [5.57, 6.55, 27.97], [2.83, 10.89, 48.77], [5.53, 10.88, 49.03], [5.71, 8.81, 47.16], [2.54, 8.69, 46.97], [2.84, 11.08, 44.67], [5.57, 10.91, 44.75], [5.77, 9.02, 42.69], [2.55, 8.74, 42.7], [2.74, 11.18, 40.61], [5.57, 10.91, 40.61], [5.77, 9.02, 38.53], [2.55, 8.74, 38.53], [2.74, 11.18, 36.44], [5.57, 10.91, 36.45], [5.77, 9.02, 34.36], [2.55, 8.74, 34.36], [2.83, 11.07, 32.41], [5.57, 10.84, 32.3], [5.76, 8.86, 29.98], [2.58, 8.64, 30.06], [2.88, 10.92, 28.36], [5.55, 11.05, 28.27]], "largest_force_eV_per_A": 0.062}, "notes_on_the_results": {"warnings": ["The comparison with measurements had no search of the whole zone, and took every spin–orbit shift from r²SCAN, so it doesn't test how the edges of GeTe are found here."]}, "run_times": ["structure search with the learned potential PET-MAD and D3 (210 atoms): 289 s on 16 vCPUs (Intel Xeon).", "r²SCAN+rVV10 potentials and edges of a bulk crystal in our DFT code, 2 runs (2 to 6 atoms): 3 to 11 s each on 16 vCPUs (AMD EPYC).", "HSE06 band edges of a bulk crystal in our DFT code, 2 runs (2 to 6 atoms): 5 to 11 s each on 16 vCPUs (AMD EPYC, Intel Xeon).", "r²SCAN+rVV10 relaxation of a slab in our DFT code, 3 runs (66 to 210 atoms): 155 to 1,357 s each on 16 vCPUs (AMD EPYC, Intel Xeon).", "r²SCAN+rVV10 single point of a slab in our DFT code, 3 runs (66 to 210 atoms): 57 to 385 s each on 16 vCPUs (AMD EPYC, Intel Xeon).", "HSE06 band edges of MgF₂, at listed points and over the zone, in our DFT code (6 atoms): 9 s on 16 vCPUs (AMD EPYC).", "HSE06 band edges of GeTe, at listed points and over the zone, in our DFT code (2 atoms): 11 s on 16 vCPUs (AMD EPYC).", "HSE06 band edges of GeTe over the zone, without and with spin–orbit coupling, each started from r²SCAN, in our DFT code (2 atoms): 110 s on 16 vCPUs (Intel Xeon)."]}